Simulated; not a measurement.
{"material": "P6/mmm TaB₂(0001) on R-3c Al₂O₃(0001)", "family": "metals on semiconductors and insulators", "design": {"substrate": "Al2O3", "film": "TaB2", "fit": 1}, "method": "One abrupt interface between two stoichiometric slabs in vacuum, at 0 K, with the film strained to the substrate. Indices are on the axes of each space group's standard setting. Each crystal was relaxed beforehand in r²SCAN+rVV10 in VASP. The learned potential PET-MAD ranked its faces and endings, and with D3 chose the arrangement, and but for magnetic metals and some other magnets set the film's thinning and inner displacements and each slab's far face, which DFT holds as they are. r²SCAN+rVV10 in our DFT code (PAW, 480 eV, dipole correction) relaxed up to 6 Å on each side of the interface, and the same atoms of each slab alone, for up to three pairs of endings. The values are those of the pair with the highest work of separation less the cost of its two cuts, which is the potential's less what the bare slabs gain in DFT. Band edges are those of the unstrained bulk crystals in HSE06, plus any spin–orbit shift from r²SCAN in VASP, lined up by the atoms' potentials in each slab's middle, and followed to the interface along any field there.", "check_against_measurements": {"summary": "The barriers were compared with published measurements on 249 pairs, whatever face was measured and with a pair's two barriers related by its measured gap, and were 0.45 eV off for electrons and 0.53 for holes (root mean square), with the largest misses on wide gaps. Their differences between two substrates under one metal beat predicting none, though for electrons only narrowly without the gaps of over 5 eV, but those between two metals on one substrate didn't: they were 0.44 eV off against 0.38, though 70% of those measured at 0.2 eV or more had the right sign. The works were compared with those of 62 pairs, mostly from liquid drops on ceramics or glass and then raised by 28% (the median by which the solid metals' calculated surface energies exceed their liquids' measured surface tensions), and were 0.76 J/m² too high on average, most of all on nitrides, SiC and diamond, and their differences were worse than predicting none (1.04 against 0.54 J/m²). The dipole is unchecked. Where two metals' barriers were calculated to differ by 0.65 eV or more, the measured difference was typically a third of that, so a ranking of metals is the calculation's, and may not hold in real contacts. The 25 electron barriers that were calculated at 0.6 eV or less, with 1.5 eV or more for holes, were 0.5 eV too low on average. About a fifth of the library was added after this comparison: most of its magnets, ordered alloys and semimetals, every crystal of over 24 atoms, and those with Pr, Nd or a noble gas. Eleven electron barriers with those metals, seven of them Cr's, were then 0.77 eV off, or 0.43 without Cr on BN, which was 2.2 eV too low. Three more were stopped unfinished.", "properties": {"electron barrier": {"bar": "missed, with an error in a change of substrate of 0.63 eV, against a bar of 0.40 and 1.31 for predicting no change", "least_change_taken_as_resolved": "0.65 eV"}, "hole barrier": {"bar": "missed, with an error in a change of substrate of 0.80 eV, against a bar of 0.40 and 1.71 for predicting no change", "least_change_taken_as_resolved": "0.8 eV"}}, "failed": {"a barrier's change between two metals on one substrate": "an error of 0.44 eV, against a bar of 0.40 and 0.38 for predicting no change", "work of separation": "an error in a change of 1.04 J/m², against a bar of 0.45 and 0.54 for predicting no change"}}, "known_limit": "Against measurements of liquid metals on crystals with a gap, this method's works of separation did worse than predicting no change. They are those of ideal, clean faces, and can be many times the measured ones, above all on diamond, SiC and nitrides. Our DFT code often warns that a k-mesh, which is shifted off Γ, lacks the crystal's symmetry. For 107 bulk crystals with that warning, the HSE06 gaps were within 0.1 eV of VASP's. Its effect on the slabs is untested.", "warnings": ["Nothing tests how far the two crystals would react in time, or whether this interface could be grown. Other faces, endings or oxygen contents can give very different values."], "substrate": {"formula": "Al2O3", "space_group": "R-3c", "lattice_lengths_A": [4.749, 4.749, 12.952], "face": "(0001)", "cells_in_the_ending": 1, "outer_planes_before_relaxing": "Al, O₃ at 0.8 Å, Al at 1.7 Å, Al at 2.2 Å", "on_the_relaxed_bare_face": "each element's outermost atom lies at a depth of 0.0 Å for Al and 0.2 Å for O", "hse06_gap_eV": 8.2, "r2scan_rvv10_gap_without_spin_orbit_coupling_eV": 7.18, "spin_orbit_coupling_included": false, "bare_ionisation_energy_eV": 7.6, "bare_electron_affinity_eV": -0.59}, "film": {"formula": "TaB2", "space_group": "P6/mmm", "lattice_lengths_A": [3.082, 3.082, 3.31], "face": "(0001)", "cells_in_the_ending": 1, "outer_planes_before_relaxing": "Ta, B₂ at 1.7 Å", "on_the_relaxed_bare_face": "each element's outermost atom lies at a depth of 0.0 Å for Ta and 1.5 Å for B", "note": "The lattice lengths are the unstrained crystal's, and the bare levels the strained film's.", "bare_work_function_eV": 4.91}, "fit": "7 cells of TaB₂(0001) on 3 of Al₂O₃(0001), with [1-540] along [10-10], in 58.6 Å² and 204 atoms; the film is strained by +0.9% and +0.9% in the plane and −0.5% along its normal", "values": {"electron_barrier_eV": 4.16, "hole_barrier_eV": 4.04, "work_of_separation_J_per_m2": 1.45, "shortest_distance_across_A": 2.61, "interface_dipole_eV": 1.34}, "standard_errors": {}, "definitions": {"electron_barrier_eV": "The substrate's conduction edge less the Fermi level.", "hole_barrier_eV": "The Fermi level less the substrate's valence edge.", "work_of_separation_J_per_m2": "The energy to part the interface into two relaxed slabs, with the film still strained.", "shortest_distance_across_A": "The shortest distance between an atom of the substrate and one of the film.", "interface_dipole_eV": "How far joining raises the film's levels against the substrate's, from where a common vacuum level puts them."}, "search": ["the learned potential PET-MAD, with D3's dispersion, relaxed 32 placings of 2 pairs of endings, and has a work of separation of 1.40 J/m² for this one", "Al₂O₃ ends, before relaxing and in one cell of its face, in Al, O₃ at 0.8 Å, Al at 1.7 Å, Al at 2.2 Å", "TaB₂ ends, before relaxing and in one cell of its face, in Ta, B₂ at 1.7 Å"], "other_endings": ["in the same DFT with TaB₂ ending in B₂, Ta at 1.7 Å, which ranks 0.70 J/m² behind: electron barrier 7.02 eV, hole barrier 1.17 eV, dipole −0.11 eV and work of separation 0.68 J/m², with a bare work function of 6.31 eV for TaB₂ and B–Al nearest across (its joined cell's furthest atom, of Al, moved 0.43 Å)"], "bonding": "shortest distance across 2.61 Å (Ta–Al, the film's atom first); contacts within 1.17 times their covalent radii and 0.7 Å of both atoms' shortest: Ta–Al 10.2 per nm² at 2.61–2.92 Å, Ta–O 10.2 per nm² at 2.63–2.73 Å", "structure": {"cell_A": [[0.0, 8.226, 0.0], [-7.124, -4.113, 0.0], [0.0, 0.0, 43.2]], "symbols": "Al O O O Al Al O O O Al Al O O O Al Al O O O Al Al O O O Al Al O O O Al Al O O O Al Al O O O Al Al O O O Al Al O O O Al Al O O O Al Al O O O Al Al O O O Al Al O O O Al Al O O O Al Al O O O Al Al O O O Al Al O O O Al Al O O O Al Al O O O Al Al O O O Al Al O O O Al Al O O O Al Al O O O Al B B Ta B B Ta B B Ta B B Ta B B Ta B B Ta B B Ta B B Ta B B Ta B B Ta B B Ta B B Ta B B Ta B B Ta B B Ta B B Ta B B Ta B B Ta B B Ta B B Ta B B Ta B B Ta B B Ta B B Ta B B Ta B B Ta B B Ta B B Ta", "substrate_atoms": 120, "positions_from_the_learned_potential_A": [[-4.75, 2.74, 7.01], [-3.95, 1.27, 7.2], [-3.87, 4.17, 7.2], [-1.68, 2.78, 7.2], [-2.37, 1.37, 8.09], [-7.12, 4.11, 8.35], [-3.11, 0.09, 9.35], [-0.9, 1.37, 9.35], [-3.11, 2.65, 9.35], [-4.75, 2.74, 10.22], [-2.37, 1.37, 10.68], [-4.02, 4.0, 11.53], [-6.2, 2.74, 11.53], [-4.02, 1.48, 11.53], [-2.37, 4.11, 12.36], [-4.75, 2.74, 12.85], [-3.1, 2.85, 13.69], [-5.67, 4.11, 13.69], [-0.73, 1.26, 13.69], [-2.37, 1.37, 14.52], [-4.75, 0.0, 15.01], [-1.65, 2.63, 15.84], [-3.83, 1.37, 15.84], [-1.65, 0.11, 15.84], [-4.75, 2.74, 16.68], [-2.37, 1.37, 17.16], [-5.48, 1.48, 18.0], [-3.29, 2.74, 18.0], [-5.48, 4.0, 18.0], [-2.38, 4.13, 18.83], [-4.74, 2.72, 19.32], [-4.0, 1.26, 20.23], [-3.84, 4.11, 20.13], [-1.66, 2.83, 20.23], [-2.37, 1.37, 21.27], [-4.66, -0.06, 21.43], [-3.06, -0.01, 22.41], [-0.84, 1.47, 22.41], [-3.23, 2.66, 22.41], [-4.98, 2.69, 22.75], [-7.12, -1.37, 7.01], [-6.32, -2.84, 7.2], [-6.25, 0.06, 7.2], [-4.05, -1.33, 7.2], [-4.75, 5.48, 8.09], [-2.37, 4.11, 8.35], [-5.49, 4.2, 9.35], [-3.27, 5.48, 9.35], [-5.49, -1.46, 9.35], [-7.12, -1.37, 10.22], [-4.75, -2.74, 10.68], [-6.4, -0.11, 11.53], [-1.45, 2.74, 11.53], [-6.4, -2.63, 11.53], [-4.75, -0.0, 12.36], [-7.12, -1.37, 12.85], [-5.48, -1.26, 13.69], [-0.92, 4.11, 13.69], [-3.1, 5.37, 13.69], [-4.75, 5.48, 14.52], [-7.12, 4.11, 15.01], [-4.02, -1.48, 15.84], [-6.2, -2.74, 15.84], [-4.02, 4.22, 15.84], [-0.0, 2.74, 16.68], [-4.75, 5.48, 17.16], [-0.73, 1.48, 18.0], [-5.67, -1.37, 18.0], [-0.73, 4.0, 18.0], [-4.76, -0.01, 18.83], [-0.02, 2.75, 19.32], [-6.4, -2.84, 20.13], [-6.24, -0.0, 20.16], [-4.01, -1.27, 20.13], [-4.75, -2.74, 21.07], [-7.12, -4.0, 21.43], [-5.53, 4.25, 22.22], [-3.28, 5.43, 22.22], [-5.43, -1.45, 22.23], [-7.05, -1.14, 22.75], [-2.37, -1.37, 7.01], [-1.57, 5.38, 7.2], [-1.5, 0.06, 7.2], [-6.43, 2.78, 7.2], [-7.12, 1.37, 8.09], [-4.75, -0.0, 8.35], [-0.74, 4.2, 9.35], [-5.65, 1.37, 9.35], [-0.74, 6.76, 9.35], [-2.37, 6.85, 10.22], [-0.0, 5.48, 10.68], [-1.65, -0.11, 11.53], [-3.83, -1.37, 11.53], [-1.65, 5.6, 11.53], [-0.0, 8.23, 12.36], [-2.37, 6.85, 12.85], [-0.73, 6.97, 13.69], [-3.29, -0.0, 13.69], [-5.48, 1.26, 13.69], [-0.0, 5.48, 14.52], [-2.37, 4.11, 15.01], [-6.4, 2.63, 15.84], [-1.45, 5.48, 15.84], [-6.4, 0.11, 15.84], [-2.37, 6.85, 16.68], [-7.12, 1.37, 17.16], [-3.1, 5.6, 18.0], [-0.92, 6.85, 18.0], [-3.1, -0.11, 18.0], [-7.11, 4.11, 18.83], [-2.36, -1.35, 19.32], [-1.63, 5.4, 20.16], [-1.47, 0.02, 20.23], [-6.38, 2.83, 20.16], [-7.12, 1.37, 21.09], [-2.47, 4.06, 21.43], [-0.96, 4.35, 22.36], [-5.66, 1.11, 22.37], [-0.5, 6.89, 22.37], [-2.21, 6.68, 22.75], [-0.34, 3.72, 36.19], [-2.04, 3.13, 36.19], [-1.7, 4.9, 34.57], [-0.35, 3.72, 32.95], [-2.04, 3.14, 32.95], [-1.7, 4.9, 31.32], [-0.35, 3.72, 29.67], [-2.04, 3.14, 29.67], [-1.7, 4.9, 28.02], [-0.32, 3.71, 26.39], [-2.01, 3.14, 26.44], [-1.65, 4.84, 24.86], [-2.38, 1.37, 36.19], [-4.08, 0.78, 36.19], [-3.74, 2.55, 34.57], [-2.38, 1.37, 32.95], [-4.08, 0.79, 32.95], [-3.74, 2.55, 31.32], [-2.38, 1.37, 29.67], [-4.08, 0.79, 29.67], [-3.74, 2.57, 28.03], [-2.38, 1.37, 26.48], [-4.09, 0.81, 26.44], [-3.65, 2.56, 24.94], [-6.45, -3.33, 36.19], [-1.02, 0.2, 36.19], [-0.69, 1.96, 34.57], [-6.45, -3.33, 32.95], [-1.03, 0.2, 32.95], [-0.69, 1.96, 31.32], [-6.45, -3.33, 29.67], [-1.02, 0.2, 29.67], [-0.66, 1.95, 28.03], [-6.44, -3.35, 26.38], [-1.04, 0.17, 26.44], [-0.72, 1.87, 24.94], [-4.42, -0.98, 36.19], [-6.11, -1.57, 36.19], [-5.77, 0.2, 34.57], [-4.42, -0.98, 32.95], [-6.11, -1.56, 32.95], [-5.77, 0.2, 31.32], [-4.42, -0.98, 29.67], [-6.11, -1.56, 29.67], [-5.78, 0.2, 28.02], [-4.44, -0.98, 26.38], [-6.1, -1.57, 26.36], [-5.75, 0.27, 24.86], [-1.36, 6.66, 36.19], [-3.06, 6.07, 36.19], [-2.72, -0.39, 34.57], [-1.36, 6.66, 32.95], [-3.06, 6.07, 32.95], [-2.72, -0.39, 31.32], [-1.36, 6.66, 29.67], [-3.06, 6.07, 29.67], [-2.74, -0.41, 28.03], [-1.38, 6.65, 26.39], [-3.07, 6.07, 26.36], [-2.78, -0.32, 24.94], [-5.43, 1.96, 36.19], [-0.01, 5.48, 36.19], [-6.79, 3.13, 34.57], [-5.44, 1.96, 32.95], [-0.01, 5.49, 32.95], [-6.79, 3.14, 31.32], [-5.43, 1.96, 29.67], [-0.01, 5.49, 29.67], [-6.79, 3.13, 28.02], [-5.44, 1.98, 26.39], [-0.01, 5.49, 26.4], [-6.86, 3.12, 24.86], [-3.4, 4.31, 36.19], [-5.09, 3.72, 36.19], [-4.76, -2.74, 34.57], [-3.4, 4.31, 32.95], [-5.1, 3.72, 32.95], [-4.76, -2.74, 31.32], [-3.4, 4.31, 29.67], [-5.1, 3.72, 29.67], [-4.76, -2.74, 28.01], [-3.39, 4.33, 26.38], [-5.09, 3.74, 26.36], [-4.76, -2.74, 24.78]], "relaxed_positions_A": [[-4.75, 2.74, 7.01], [-3.95, 1.27, 7.2], [-3.87, 4.17, 7.2], [-1.68, 2.78, 7.2], [-2.37, 1.37, 8.09], [-7.12, 4.11, 8.35], [-3.11, 0.09, 9.35], [-0.9, 1.37, 9.35], [-3.11, 2.65, 9.35], [-4.75, 2.74, 10.22], [-2.37, 1.37, 10.68], [-4.02, 4.0, 11.53], [-6.2, 2.74, 11.53], [-4.02, 1.48, 11.53], [-2.37, 4.11, 12.36], [-4.75, 2.74, 12.85], [-3.1, 2.85, 13.69], [-5.67, 4.11, 13.69], [-0.73, 1.26, 13.69], [-2.37, 1.37, 14.52], [-4.75, 0.0, 15.01], [-1.65, 2.63, 15.84], [-3.83, 1.37, 15.84], [-1.65, 0.11, 15.84], [-4.75, 2.74, 16.68], [-2.37, 1.37, 17.16], [-5.48, 1.48, 18.0], [-3.29, 2.74, 18.0], [-5.48, 4.0, 18.0], [-2.38, 4.12, 18.84], [-4.74, 2.72, 19.32], [-4.0, 1.26, 20.23], [-3.84, 4.1, 20.13], [-1.66, 2.83, 20.23], [-2.38, 1.37, 21.26], [-4.67, -0.05, 21.43], [-3.08, -0.0, 22.41], [-0.84, 1.45, 22.41], [-3.21, 2.66, 22.4], [-4.95, 2.71, 22.74], [-7.12, -1.37, 7.01], [-6.32, -2.84, 7.2], [-6.25, 0.06, 7.2], [-4.05, -1.33, 7.2], [-4.75, 5.48, 8.09], [-2.37, 4.11, 8.35], [-5.49, 4.2, 9.35], [-3.27, 5.48, 9.35], [-5.49, -1.46, 9.35], [-7.12, -1.37, 10.22], [-4.75, -2.74, 10.68], [-6.4, -0.11, 11.53], [-1.45, 2.74, 11.53], [-6.4, -2.63, 11.53], [-4.75, 0.0, 12.36], [-7.12, -1.37, 12.85], [-5.48, -1.26, 13.69], [-0.92, 4.11, 13.69], [-3.1, 5.37, 13.69], [-4.75, 5.48, 14.52], [-7.12, 4.11, 15.01], [-4.02, -1.48, 15.84], [-6.2, -2.74, 15.84], [-4.02, 4.22, 15.84], [0.0, 2.74, 16.68], [-4.75, 5.48, 17.16], [-0.73, 1.48, 18.0], [-5.67, -1.37, 18.0], [-0.73, 4.0, 18.0], [-4.76, -0.01, 18.84], [-0.02, 2.75, 19.32], [-6.4, -2.83, 20.14], [-6.23, -0.0, 20.17], [-4.01, -1.27, 20.14], [-4.75, -2.74, 21.08], [-7.12, -4.02, 21.43], [-5.53, 4.24, 22.21], [-3.28, 5.42, 22.23], [-5.43, -1.44, 22.23], [-7.05, -1.18, 22.74], [-2.37, -1.37, 7.01], [-1.57, 5.38, 7.2], [-1.5, 0.06, 7.2], [-6.43, 2.78, 7.2], [-7.12, 1.37, 8.09], [-4.75, -0.0, 8.35], [-0.74, 4.2, 9.35], [-5.65, 1.37, 9.35], [-0.74, 6.76, 9.35], [-2.37, 6.85, 10.22], [-0.0, 5.48, 10.68], [-1.65, -0.11, 11.53], [-3.83, -1.37, 11.53], [-1.65, 5.6, 11.53], [0.0, 8.23, 12.36], [-2.37, 6.85, 12.85], [-0.73, 6.97, 13.69], [-3.29, 0.0, 13.69], [-5.48, 1.26, 13.69], [0.0, 5.48, 14.52], [-2.37, 4.11, 15.01], [-6.4, 2.63, 15.84], [-1.45, 5.48, 15.84], [-6.4, 0.11, 15.84], [-2.37, 6.85, 16.68], [-7.12, 1.37, 17.16], [-3.1, 5.6, 18.0], [-0.92, 6.85, 18.0], [-3.1, -0.11, 18.0], [-7.11, 4.11, 18.84], [-2.36, -1.36, 19.32], [-1.63, 5.4, 20.17], [-1.47, 0.02, 20.23], [-6.38, 2.82, 20.16], [-7.12, 1.37, 21.11], [-2.45, 4.06, 21.43], [-0.93, 4.32, 22.36], [-5.65, 1.15, 22.36], [-0.54, 6.87, 22.36], [-2.24, 6.7, 22.74], [-0.35, 3.72, 36.27], [-2.04, 3.13, 36.28], [-1.7, 4.89, 34.66], [-0.35, 3.72, 33.04], [-2.04, 3.13, 33.04], [-1.7, 4.9, 31.41], [-0.35, 3.72, 29.76], [-2.04, 3.14, 29.76], [-1.7, 4.9, 28.12], [-0.32, 3.72, 26.44], [-2.02, 3.15, 26.49], [-1.68, 4.86, 24.92], [-2.38, 1.37, 36.27], [-4.08, 0.78, 36.28], [-3.74, 2.54, 34.66], [-2.38, 1.37, 33.04], [-4.08, 0.78, 33.04], [-3.74, 2.55, 31.41], [-2.38, 1.37, 29.76], [-4.08, 0.78, 29.76], [-3.74, 2.55, 28.14], [-2.38, 1.37, 26.53], [-4.11, 0.8, 26.49], [-3.66, 2.55, 25.01], [-6.45, -3.33, 36.27], [-1.03, 0.2, 36.28], [-0.69, 1.96, 34.66], [-6.45, -3.33, 33.04], [-1.03, 0.2, 33.04], [-0.69, 1.96, 31.41], [-6.45, -3.33, 29.76], [-1.03, 0.2, 29.76], [-0.68, 1.96, 28.13], [-6.44, -3.34, 26.43], [-1.03, 0.17, 26.5], [-0.72, 1.89, 25.0], [-4.42, -0.98, 36.27], [-6.11, -1.57, 36.28], [-5.78, 0.19, 34.66], [-4.42, -0.98, 33.04], [-6.12, -1.57, 33.04], [-5.78, 0.2, 31.41], [-4.42, -0.98, 29.76], [-6.11, -1.57, 29.76], [-5.78, 0.19, 28.13], [-4.44, -0.98, 26.43], [-6.1, -1.57, 26.41], [-5.76, 0.25, 24.91], [-1.36, 6.66, 36.27], [-3.06, 6.07, 36.28], [-2.72, -0.39, 34.66], [-1.37, 6.66, 33.04], [-3.06, 6.07, 33.04], [-2.72, -0.39, 31.41], [-1.37, 6.66, 29.76], [-3.06, 6.07, 29.76], [-2.73, -0.39, 28.14], [-1.38, 6.64, 26.45], [-3.08, 6.07, 26.42], [-2.76, -0.32, 25.01], [-5.43, 1.96, 36.27], [-0.01, 5.48, 36.28], [-6.79, 3.13, 34.66], [-5.44, 1.96, 33.04], [-0.01, 5.48, 33.04], [-6.79, 3.14, 31.41], [-5.44, 1.96, 29.76], [-0.01, 5.49, 29.76], [-6.79, 3.13, 28.12], [-5.44, 1.98, 26.45], [-0.01, 5.49, 26.44], [-6.85, 3.12, 24.92], [-3.4, 4.31, 36.27], [-5.1, 3.72, 36.28], [-4.76, -2.74, 34.66], [-3.4, 4.31, 33.04], [-5.1, 3.72, 33.04], [-4.76, -2.74, 31.41], [-3.4, 4.31, 29.76], [-5.1, 3.72, 29.76], [-4.76, -2.74, 28.12], [-3.39, 4.32, 26.44], [-5.09, 3.74, 26.42], [-4.75, -2.74, 24.82]], "largest_force_eV_per_A": 0.067}, "run_times": ["structure search with the learned potential PET-MAD and D3 (204 atoms): 849 s on 16 vCPUs (AMD EPYC).", "r²SCAN+rVV10 potentials and edges of a bulk crystal in our DFT code (10 atoms): 8 s on 16 vCPUs (AMD EPYC).", "HSE06 band edges of a bulk crystal in our DFT code (10 atoms): 20 s on 16 vCPUs (Intel Xeon).", "r²SCAN+rVV10 relaxation of a slab in our DFT code, 5 runs (84 to 204 atoms): 44 to 245 s each on 16 vCPUs (AMD EPYC, Intel Xeon).", "r²SCAN+rVV10 single point of a slab in our DFT code, 2 runs (204 atoms): 478 to 541 s each on 60 vCPUs (Intel Xeon).", "r²SCAN+rVV10 single point of a slab in our DFT code, 3 runs (84 to 120 atoms): 84 to 108 s each on 16 vCPUs (AMD EPYC, Intel Xeon)."]}